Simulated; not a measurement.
{"series": "Pairs of Si on a site of Ga with a defect on a site of As in zinc-blende GaAs, at the charge 0", "what_changes": "the partner", "about": "These values are gathered from the members' own records, and the series may have further members that aren't given here. A pair of members is compared in the methods that have both. The methods disagree on it if two put it in opposite orders, each by more than any stated margin, and it's otherwise too close to tell if one is within that margin. Signs are counted likewise. A percentage is null where the mean size is within the margin. Agreement between methods doesn't show that they're right.", "quantities": [{"quantity": "the relaxation volume, in Å³", "methods_and_checks": ["Plane-wave PAW DFT, from supercells' stresses, with each method on its own lattice. Against measurements, and as a share of their mean size, HSE06 missed the volumes of 12 dopants in Si, Ge, GaAs and diamond by 20% on average, the pressure shifts of 16 levels in Si, Ge, GaAs and InP by 19%, and the traceless dipoles of 6 defects in Si and diamond by 26%, with every clear sign right. Most of those levels' shifts are largely the band's own. No other host was checked, and so no oxide or nitride."], "members": [{"member": "C on a site of As", "HSE06": -33.8, "DD-r²SCAN": -32.2, "r²SCAN": -32.3}, {"member": "O on a site of As", "HSE06": -22.3, "DD-r²SCAN": -21.4, "r²SCAN": -21.4}, {"member": "Si on a site of As", "HSE06": -5.3, "DD-r²SCAN": -4.7, "r²SCAN": -4.8}, {"member": "a vacancy of As", "HSE06": -17.2, "DD-r²SCAN": -16.7, "r²SCAN": -16.9}], "agreement": {"margin": 0.7, "all methods": {"on_each_member's_sign": {"agree": 4, "disagree": 0}, "on_each_pair's_order": {"agree": 6, "disagree": 0}}, "DD-r²SCAN against HSE06": {"on_each_member's_sign": {"agree": 4, "disagree": 0}, "on_each_pair's_order": {"agree": 6, "disagree": 0}, "mean_difference": 0.9, "mean_absolute_difference_as_percent_of_the_mean_size": 4.6, "mean_absolute_difference_in_changes_between_members_as_percent_of_their_mean_size": 4.0}, "r²SCAN against HSE06": {"on_each_member's_sign": {"agree": 4, "disagree": 0}, "on_each_pair's_order": {"agree": 6, "disagree": 0}, "mean_difference": 0.8, "mean_absolute_difference_as_percent_of_the_mean_size": 4.1, "mean_absolute_difference_in_changes_between_members_as_percent_of_their_mean_size": 4.4}}}]}